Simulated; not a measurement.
{"film": "amorphous In–Ga–Zn oxide (In:Ga:Zn = 5:1:6)", "defect": "one added F", "series": "Added F atoms in amorphous In–Ga–Zn oxide (In:Ga:Zn = 5:1:6), from site to site", "method": "Plane-wave PAW DFT in our DFT code, at the one k-point (¼, ¼, ¼) and at the film's own fixed lattice. r²SCAN found the structures, with the middle of a smooth cutoff at 330 eV in the searches and then at 540 eV. HSE06, DD-PBE0 and HISS are single points at those structures, at 510 eV. DD-PBE0 has 1/ε∞ = 0.256 of exact exchange, by the film's calculated ε∞, and HISS is a double range-separated hybrid. An even number of electrons was relaxed without spin, and then tested for a lower magnetic state in r²SCAN, but not in the hybrids. \"HSE06, relaxed\" is no single point, but has each structure converged again in HSE06. At each charge DFT relaxed starting structures about the site. Where a first round of those gave a form of the wanted sort, with an even number of electrons, a learned potential proposed more. The lowest form of that sort was taken, which needn't be the lowest in the cell. Where hops were searched, it then settled, step by step, into any lower minimum that it reaches with its charge kept, either over less than 0.2 eV or, if that minimum is no hop away, by a way no higher than its lowest hop. The film wasn't annealed about it. Only the ion F⁻ was searched, between the film's atoms or in the place of an O that it pushes out. The first starts lay within about 3.5 Å of the chosen O, and were followed wherever they relaxed to. A hop moves the defect by over 1.5 Å, or changes which anions are bonded to each other. It keeps its charge all the way, and in r²SCAN has a barrier back of at least 0.15 eV. Ways on which the charge leaves for a band weren't aimed at, and don't count. A move of under 2.5 Å counts only if the ion both loses a metal and gains one. Changing places with an O was hardly searched. A hop may only cross the void that it's in, and leaving that can take several times as much, so the lowest doesn't show how mobile it is. A hop's barrier is r²SCAN's highest saddle over the start, with no zero-point energy or correction for images. Where it has several, those within 0.1 eV of that one were tested too, and some lower ones, as where its prefactor is large. Its rate adds the waiting time over any of them that lengthens the wait by a quarter or more in some method. An untested one may still be the slowest. A rate is along that one way, and counts no time in any minimum but the start. A hop's end may fall further. A single hop may be undone, so these aren't the activation energies of diffusion. Climbing-image nudged elastic bands (NEBs) ran towards the likeliest neighbouring minima. A saddle was sought at each hump, and any that converged was relaxed down both sides, until saddles, or NEBs with no hump, joined the two ends, or a few rounds had run. The lowest hops found are given, with each sort of end in turn. Rates are from harmonic transition-state theory with quantum modes and no thermal expansion, times Skodje and Truhlar's tunnelling factor for a parabolic barrier. A prefactor is one saddle's rate divided by exp(−barrier/kT), so it includes the zero-point energy, which the barrier leaves out. Every method's rate has r²SCAN's prefactor, in which any other mode within 15 cm⁻¹ of zero counts as 15. The modes are the whole cell's, at the lower cutoff. Structures and charges are r²SCAN's. A way that was still unjoined after a few rounds of NEBs was dropped, unless those put it under every joined hop, in which case more were run. In, Ga and Zn count as bonded to O, F or N within 2.65, 2.35 and 2.5 Å, and to Cl within 0.35 more. Two anions are bonded within 2.1 Å, or 2.3 with Cl. A metal's count of O leaves out an added O₂. Its bond to O is broken or made if it passes that length by 0.15 Å on both sides.", "film's_making": "The film is modelled by 7 cubic, periodic and stoichiometric cells of 162 atoms, with no surface and no hydrogen of their own. A learned potential cooled each from a melt, at 10 K/ps from 1,900 to 700 K, at no pressure. 1 more of this film's cells was dropped for beginning to crystallise. r²SCAN relaxed the cells to zero pressure, though a cube keeps a shear stress of about 1 GPa, and aged them: it put a vacancy (neutral, and +2) or a proton at each O, or a hydride beside each metal atom, relaxed, undid that and relaxed again, and kept any form that was over 0.04 eV lower with no O–O or metal–metal bond. A wider search can still find lower ones. A sputtered or ALD film isn't made so, and its structure may differ.", "known_errors": "At 14 sites of seven such defects in two compositions, r²SCAN's search was repeated with about twice the starts and paths. Two, of F and Cl in an O's place, found lower starts and hadn't ended. Of the others' 14 lowest barriers, eight stayed within 0.05 eV, and six fell, by 3 to 23%, so a lower hop is often missed. Converged again in cells four times as large, in r²SCAN at the lower cutoff, 13 barriers moved by 0.06 eV (root mean square; 4% of their mean), and one of them by about 20%. Another, which moves 26 atoms, didn't converge there. At the same structures, 94 r²SCAN barriers, none of them O₂'s, differed in VASP by 0.05 eV (root mean square; 4% of their mean), and the oxide ion's by 9%. Against the RPA at the same structures, 131 barriers of F, Cl, N₂ and the oxide ion differed by 8% in r²SCAN, 4% in HSE06, 5% in DD-PBE0 and 14% in HISS (root mean squares, over their mean of 1.3 eV). These defects' prefactors weren't tested, and nor was the harmonic approximation.", "lab_check": "We know of no measured barrier or rate that is surely this defect's, so these values are unchecked.", "cell": {"atoms": "In30 Ga6 Zn36 O90", "side_Å": 12.75, "film's_density_g/cm³": 6.14}, "site": "cell 6, site 120, an O that was chosen at random, apart from its cell's others", "charges": [{"charge": "−1", "start": {"it_is": "a fluoride ion", "its_anions": [{"atom": "F", "its_metals_(and_how_many_O_each_has)": "In at 2.09 Å (4 O), Zn at 2.09 Å (3 O)", "Bader_charge_e": -0.8}]}, "search": "21 relaxations at neighbouring places, 27 NEBs and 35 saddles, some of which may be the same", "hops": [{"hop": "F moves to another place", "its_move_Å": 2.5, "its_metals": {"kept": "In", "lost": "Zn", "gained": "InZn"}, "saddles_on_the_way": 1, "film's_change": {"furthest_move": "F by 2.50 Å", "move_over_0.5_Å": "1 F, 4 O and 1 Zn", "bonds_broken": "1 In–O and 6 Zn–O", "bonds_made": "1 In–O and 5 Zn–O"}, "saddle": {"its_unstable_mode_moves_most": "O", "its_anions": [{"atom": "F", "its_metals_(and_how_many_O_each_has)": "Zn at 2.09 Å (3 O), In at 2.14 Å (4 O)", "Bader_charge_e": -0.81}], "moving_O's_metals": "Zn at 1.84 Å (4 O), In at 2.03 Å (4 O), Zn at 2.22 Å (5 O), Zn at 2.38 Å (5 O), Zn at 2.43 Å (5 O)", "atoms_within_3.5_Å_of_the_moving_O_xyz": "O 0.00 0.00 0.00; Zn 0.30 1.64 0.77; In 0.71 -0.45 -1.85; Zn -2.01 -0.93 -0.21; Zn 2.04 -0.66 1.02; Zn -0.93 -0.16 2.24; O -0.81 -2.00 -1.39; O 0.95 0.32 2.39; F 0.94 1.68 -1.97; O -2.54 0.53 1.08; O -1.46 -1.89 1.60; O 2.50 -1.28 -1.13; In -0.30 -3.22 0.43; O 1.78 -2.59 1.24; O 1.87 2.70 0.82; O -0.91 3.16 1.13", "imaginary_wavenumber_cm⁻¹": 114}, "end": {"it_is": "a fluoride ion", "its_anions": [{"atom": "F", "its_metals_(and_how_many_O_each_has)": "In at 2.12 Å (5 O), Zn at 2.14 Å (4 O), In at 2.47 Å (4 O)", "Bader_charge_e": -0.8}]}, "end_over_the_start_eV": {"r²SCAN": 0.45, "HSE06": 0.46, "DD-PBE0": 0.46, "HISS": 0.52, "HSE06, relaxed": 0.43}, "barrier_eV": {"r²SCAN": 1.4, "HSE06": 1.35, "DD-PBE0": 1.36, "HISS": 1.39, "HSE06, relaxed": 1.35}, "barrier's_range_across_methods": {"eV": 0.06, "percent_of_their_mean": 4}, "zero-point_change_eV": 0.01, "rates": {"100 °C": {"prefactor_THz": 7.0, "log10_of_the_rate_per_second": {"r²SCAN": -6.1, "HSE06": -5.4, "DD-PBE0": -5.5, "HISS": -6.0, "HSE06, relaxed": -5.3}, "range_in_decades": 0.8}, "250 °C": {"prefactor_THz": 7.9, "log10_of_the_rate_per_second": {"r²SCAN": -0.6, "HSE06": -0.1, "DD-PBE0": -0.2, "HISS": -0.5, "HSE06, relaxed": -0.1}, "range_in_decades": 0.6}, "400 °C": {"prefactor_THz": 8.3, "log10_of_the_rate_per_second": {"r²SCAN": 2.4, "HSE06": 2.8, "DD-PBE0": 2.8, "HISS": 2.5, "HSE06, relaxed": 2.8}, "range_in_decades": 0.4}}}, {"hop": "F moves to another place", "its_move_Å": 4.47, "its_metals": {"kept": "none", "lost": "InZn", "gained": "InZn"}, "saddles_on_the_way": 1, "film's_change": {"furthest_move": "F by 4.47 Å", "move_over_0.5_Å": "1 F and 1 O", "bonds_broken": "1 Zn–O", "bonds_made": "1 Zn–O"}, "saddle": {"its_unstable_mode_moves_most": "F", "its_anions": [{"atom": "F", "its_metals_(and_how_many_O_each_has)": "Zn at 2.04 Å (4 O), In at 2.09 Å (4 O), In at 2.13 Å (5 O)", "Bader_charge_e": -0.79}], "atoms_within_3.5_Å_of_the_moving_F_xyz": "F 0.00 0.00 0.00; Zn 1.64 -0.51 1.11; In -1.81 -0.09 1.04; In 0.22 -0.33 -2.09; O 0.08 1.74 -1.55; O -0.16 -0.86 2.17; O 2.08 -1.01 -0.86; O -2.39 -0.37 -0.98; Zn 1.39 2.33 -0.23; O 2.42 1.34 1.21; O -0.24 -2.36 -2.30", "imaginary_wavenumber_cm⁻¹": 80}, "end": {"it_is": "a fluoride ion", "its_anions": [{"atom": "F", "its_metals_(and_how_many_O_each_has)": "Zn at 2.00 Å (4 O), In at 2.18 Å (5 O)", "Bader_charge_e": -0.8}]}, "end_over_the_start_eV": {"r²SCAN": -0.08, "HSE06": -0.06, "DD-PBE0": -0.06, "HISS": -0.01, "HSE06, relaxed": -0.07}, "barrier_eV": {"r²SCAN": 1.44, "HSE06": 1.41, "DD-PBE0": 1.4, "HISS": 1.35, "HSE06, relaxed": 1.41}, "barrier's_range_across_methods": {"eV": 0.09, "percent_of_their_mean": 6}, "zero-point_change_eV": 0.03, "rates": {"100 °C": {"prefactor_THz": 0.35, "log10_of_the_rate_per_second": {"r²SCAN": -7.9, "HSE06": -7.4, "DD-PBE0": -7.4, "HISS": -6.7, "HSE06, relaxed": -7.5}, "range_in_decades": 1.2}, "250 °C": {"prefactor_THz": 0.41, "log10_of_the_rate_per_second": {"r²SCAN": -2.2, "HSE06": -1.9, "DD-PBE0": -1.9, "HISS": -1.4, "HSE06, relaxed": -2.0}, "range_in_decades": 0.9}, "400 °C": {"prefactor_THz": 0.44, "log10_of_the_rate_per_second": {"r²SCAN": 0.9, "HSE06": 1.1, "DD-PBE0": 1.2, "HISS": 1.5, "HSE06, relaxed": 1.1}, "range_in_decades": 0.7}}}], "barriers_of_the_other_hops_that_were_found,_in_r²SCAN_at_the_lower_cutoff_eV": [1.44, 1.48, 1.8, 2.25, 2.28]}], "note_on_the_runs": "A run of rough relaxations has up to four, with the time of all and the steps of the longest.", "run_times": ["rough r²SCAN relaxations of a search, in our DFT code, 6 runs (163 atoms): 367 to 1,768 s each on 4 vCPUs (AMD EPYC, Intel Xeon).", "rough r²SCAN bands, with their saddles and descents, in our DFT code, 27 runs (163 atoms): 567 to 9,676 s each on 4 vCPUs (AMD EPYC, Intel Xeon).", "r²SCAN saddle search and single point, in our DFT code, 2 runs (163 atoms): 194 to 355 s each on 8 vCPUs (AMD EPYC, Intel Xeon).", "single points in HSE06, DD-PBE0, HISS, with the search for lower states, in our DFT code, 4 runs (163 atoms): 45 to 53 s each on one H100.", "HSE06 saddle search and single point, in our DFT code, 2 runs (163 atoms): 28 to 36 s each on one H100.", "r²SCAN relaxation and single point, in our DFT code, 2 runs (163 atoms): 153 to 187 s each on 8 vCPUs (AMD EPYC).", "HSE06 relaxation and single point, in our DFT code, 2 runs (163 atoms): 22 to 23 s each on one H100.", "the whole cell's rough r²SCAN force constants, by finite differences, in our DFT code, 3 runs (163 atoms): 192 to 199 s each on one H100."]}